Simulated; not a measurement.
{"formula": "Rb6MnSe4", "space_group": "P6_3mc", "property": "orbital make-up of the electronic states", "method": {"name": "r²SCAN+rVV10, with Löwdin's projections of the states", "program": "our DFT code", "known_error": "In our tests on 61 crystals, our DFT code and VASP agreed within 0.05 eV on a centre and 1 point on a share nine times in ten, but another choice of orbitals often changes a share by 10 to 60% of itself, and typically moves a centre by 0.1 eV, or by 0.3 for an early metal's d and 0.7 for a metal's p."}, "notes": ["Our DFT code projects the states on free atoms' orbitals, made orthogonal by Löwdin's method, and our own script averages over energy, so counts and shares are approximate.", "A shell's centre is the mean energy of the middle 80% of its filled states, over all its element's atoms, and its marks are the means around their 10% and 90% points. Its count includes its share of the bonds, so a formally empty shell has one too.", "Energies are from the valence-band top, and states are counted down to −12 eV, or −17 for Rb 4p and Se 4p. A shell may have gaps between its marks, so its centre is a mean and needn't be a level. Weight in a distant band can pull a mark far out, and the centre too.", "The shares of the highest filled and the lowest empty state are means over any states that are degenerate with them. Those within 0.3 eV can differ, since a flatter band nearby can outweigh that state.", "These states are calculated without spin–orbit coupling, which would split Rb 4p and Se 4p.", "The remaining notes are on the crystal's structure and ground state.", "Without a U, the gap in r²SCAN+rVV10 of a compound with moments on an open d shell can be several times too narrow.", "r²SCAN+rVV10 can choose the wrong magnetic order, or give one to a crystal that really has none."], "caution": "Some of these results are doubtful; see the notes after them.", "values": {"filled_shells": {"Rb 4p": {"electrons_per_atom": 6.0, "centre_eV": -11.19, "lower_mark_eV": -11.7, "upper_mark_eV": -10.8}, "Mn 3d": {"electrons_per_atom": 5.4, "centre_eV": -2.27, "lower_mark_eV": -2.8, "upper_mark_eV": -0.4}, "Se 4p": {"electrons_per_atom": 5.3, "centre_eV": -1.2, "lower_mark_eV": -2.4, "upper_mark_eV": -0.4}}, "shares_within_0.3_eV_of_the_valence_band_top_percent": {"Se 4p": 70, "Mn 3d": 22, "the rest": 8}, "shares_within_0.3_eV_of_the_conduction_band_bottom_percent": {"Se 4p": 6, "Mn 3d": 2, "the rest": 92}, "shares_of_the_highest_filled_state_percent": {"Se 4p": 75, "Mn 3d": 20, "the rest": 5}, "shares_of_the_lowest_empty_state_percent": {"Se 4p": 2, "the rest": 98}}, "structure": {"cell": {"a": 10.58, "c": 8.166}, "sites": [["Rb", "6c", 0.147, 0.853, 0], ["Rb", "6c", 0.4728, 0.5272, 0.3158], ["Mn", "2b", "1/3", "2/3", 0.7007], ["Se", "2b", "1/3", "2/3", 0.0176], ["Se", "6c", 0.1986, 0.8014, 0.6036]], "relaxed_in": "r²SCAN+rVV10", "starting_structure": "a guess, made by putting other elements into another crystal's structure, and relaxing or resizing it with learned potentials"}, "ground_state": {"method": "r²SCAN+rVV10", "program": "our DFT code", "energy_above_hull_meV_per_atom": 0, "magnetic_order": "antiferromagnetic"}, "notes_on_the_results": {"notes": ["The highest energy at which Rb 4p holds most of the states is −10.48 eV, and the next band begins 7.45 eV above that.", "The rest of the states lies in shells that aren't named, such as most elements' outer s, or in no orbital, as between the atoms. At the conduction-band bottom it is so large that the named shells are a poor description. Most metals' empty p shells aren't projected on, so their neighbours' counts and shares take in part of that weight.", "The remaining notes are on the crystal's structure and ground state.", "The spins lie 7.3 Å or more apart and hardly couple, so they would be paramagnetic at all but the lowest temperatures."]}, "run_times": {"this_property": ["Our DFT code, r²SCAN+rVV10 single point with density of states (44 atoms, 3×3×3 k-mesh, 126-point k-mesh for the density of states, spin-polarised): 26 min on 16 vCPUs (Intel Xeon)."]}}